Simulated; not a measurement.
{"property": "local vibrational modes of a defect", "host": "zinc-blende BAs", "formula": "BAs", "defect": "an interstitial H", "symbol": "H_i", "charge": "-1", "space_group_of_the_host": "F-43m", "series": ["Local modes of an interstitial atom in zinc-blende BAs", "Local modes of H_i in zinc-blende BAs, by charge", "Local modes of H_i(-1) across hosts"], "method": "Every value is calculated by DFT, and not measured, in the plane-wave PAW program VASP 6.6.1, and is in the meta-GGA r²SCAN unless it's under another method's name. The cell has 64 sites, on the lattice of r²SCAN in our DFT code, with a shifted 2×2×2 k-mesh, a cutoff of 500 eV and the PAW files As_GW, B_GW and H_GW. Its charge has a uniform background, and its forces no correction for that. Each run began with a rough one in PBEsol, from neutral atoms, whose mismatch in charge can set off a BRMIX warning there. The form and spin that it starts from were the lowest at this charge in HSE06, in a search of many sites, shapes and spins in our DFT code, on an earlier build, in which this charge is stable for some Fermi levels. That leaves out states whose carrier spreads into the host's bands. Such a search misses a lower form in about 4% of cases. r²SCAN relaxed that start, and moved the light atom (H#1) by ±0.02 Å along three axes. The other force constants began as the perfect supercell's in r²SCAN, with guessed springs for new bonds. Those that a local mode needs were then calculated, by further moves along it, until at least 95% of it lay along calculated moves. That analysis is by our own code. To compare methods, r²SCAN, the screened hybrid HSE06 and the GGAs PBEsol and RPBE were each set to relax the defect in a cell of 64 sites with one k-point, and to move it there along the highest of those modes, up to three (only the highest of a degenerate set), allowing for a small change in their shape. All keep that one lattice. Each method's own would change its values. A stretch's anharmonic levels solve Schrödinger's equation on r²SCAN's curve along that mode alone. That leaves out its coupling to bends, rotation and the neighbours' own motion, which matters most for H between two atoms or in a strong hydrogen bond. There is no dispersion term, spin–orbit coupling, temperature or zero-point expansion of the lattice.", "lab_check": "For modes of H, r²SCAN passed a check against 43 measured lines, mostly stretches, in Si, Ge, III–V and II–VI compounds and oxides. Taking the anharmonic fundamental where one is given, it was 3.3% off on average and 12% at worst, and its changes between defects in one host were 15% off, with the right sign in all 61 that were over 3%. Ten of those stretches have only a harmonic value, which was 5% too high on average. With the same anharmonic shifts, HSE06 was about 4% off (mostly too high), PBEsol 6% (mostly too low) and RPBE 3%. Over both H and heavier atoms, 45 isotope shifts were 4.6% off. Most of the measured lines were read in abstracts, reviews and tables, and no mode in a gap of the host's bands was among them.", "known_error": "No larger cell was tried in this host. In silicon, a cell of this size with this k-mesh mostly gave wavenumbers up to 3% lower than one of 216 sites, and another structure for H beside Pt or Ag. Harder PAW files at 950 eV changed 115 defects' modes by 0.5% on average and 7% at most. Moving every atom changed three defects' by at most 0.2%. A mode near a band's edge can count as local in one cell and not in another, and one can be missed if it's weakly localised, above all in a gap, or if it lies mostly on a displaced neighbour. Under 1,000 cm⁻¹ HSE06's values, which come from its forces, are now and then rough. ", "definitions": "A local mode here lies outside the perfect crystal's phonon bands (over 1% above their top, or in a gap and 2.5% clear of them), and has at least 30% of its kinetic energy on the light atoms and their neighbours. The defect's other atoms may have modes of their own, which are given apart, and only where they were calculated and lie over 2% above the bands. The point group is that of the atoms within about 3 Å of the defect, to 0.05 Å. Modes that it makes degenerate are given as one, at their mean, since the cell's shape and its k-points can split them, and can lower the point group too. Wavenumbers are harmonic unless they're called anharmonic, and are for each element's commonest isotope. Whether a mode shows in infrared absorption or Raman scattering isn't calculated. A light atom's force constants and own wavenumbers are with every other atom held, along its three principal axes, and aren't lines of a spectrum. Its quartiles are those of the wavenumbers among which its kinetic energy along that axis is shared once all atoms move. Inside the host's bands these are rough, since they rest mostly on the perfect crystal's force constants, and are no sharp lines. A small v is a vacancy.", "structure_in_r²SCAN": {"shape": "One H lies between the sites, with 1 B at 1.20 Å. Of the host's other atoms, these have drawn apart: As–B from 2.07 to 2.73 Å.", "point_group": "C3v", "atoms_Å": {"H#1": "0.000 0.000 0.000", "B#2": "-0.693 -0.693 0.694"}, "largest_force_left_eV/Å": 0.009}, "electrons_in_r²SCAN": {"net_spin_μB": 0, "least_gap_within_one_spin_at_the_k_point_eV": 1.63, "energies_of_other_net_spins_above_it_unrelaxed_with_64_sites_and_one_k_point_eV": {"2 μB": 1.85}}, "top_of_the_host's_phonon_bands_in_r²SCAN": "732 cm⁻¹, from the force constants of a perfect cell of 216 sites. Those lack the long-range field of the longest longitudinal optical waves, which may lie higher, or in a gap. Without that field a gap among the optical bands can also close, and a mode in it then isn't listed.", "local_modes": [{"r²SCAN_wavenumber_cm⁻¹": 2417, "degeneracy": 1, "lies": "230% above the host's phonon bands", "motion": "It mainly stretches B#2–H#1.", "shares_of_its_kinetic_energy": {"H#1": 0.94, "B#2": 0.06}, "moves_for_a_longest_of_1": {"H#1": "0.58 0.58 -0.58", "B#2": "-0.04 -0.04 0.04"}, "changes_of_bonds_with_those_moves": {"H#1–B#2": 1.08}, "direction_of_H#1's_move": "0° from a ⟨111⟩ direction", "isotopes_in_r²SCAN": [{"change": "D in place of H at H#1", "wavenumber_cm⁻¹": 1761, "shift_cm⁻¹": -656.2, "ratio_of_H's_to_D's": 1.373}, {"change": "¹⁰B in place of ¹¹B at B#2", "wavenumber_cm⁻¹": 2424, "shift_cm⁻¹": 7.1}], "anharmonic_in_r²SCAN": {"fundamental_cm⁻¹": 2303, "change_from_the_harmonic_%": -4.7, "first_overtone_cm⁻¹": 4492, "fundamental_with_D_cm⁻¹": 1700, "ratio_of_H's_to_D's": 1.354, "change_in_B#2–H#1_in_Å_and_energy_in_eV": ["-0.313 1.813", "-0.156 0.326", "0.000 0.000", "0.156 0.185", "0.313 0.569", "0.469 1.005"], "notes": ["Of the terms that are left out, the neighbours' giving way to its mean pull would by itself lower it by roughly 2%."]}, "by_method_with_64_sites_and_one_k_point_cm⁻¹": {"r²SCAN": 2385, "HSE06": 2416, "PBEsol": 2171, "RPBE": 2234}, "methods'_range_as_%_of_their_mean": 10.7}, {"r²SCAN_wavenumber_cm⁻¹": 1193, "degeneracy": 2, "split_in_this_cell_into_cm⁻¹": [1193, 1193], "lies": "63% above the host's phonon bands", "motion": "H#1 moves across its bond to B#2: a bend, or wag.", "shares_of_its_kinetic_energy": {"H#1": 0.98}, "isotopes_in_r²SCAN": [{"change": "D in place of H at H#1", "wavenumber_cm⁻¹": 858, "shift_cm⁻¹": -335.0, "ratio_of_H's_to_D's": 1.39}], "by_method_with_64_sites_and_one_k_point_cm⁻¹": {"r²SCAN": 1222, "HSE06": 1218, "PBEsol": 1157, "RPBE": 1180}, "methods'_range_as_%_of_their_mean": 5.4}, {"r²SCAN_wavenumber_cm⁻¹": 745, "degeneracy": 2, "split_in_this_cell_into_cm⁻¹": [746, 745], "lies": "2% above the host's phonon bands, but so near them that the longest longitudinal optical waves, which the cell lacks, may reach it", "motion": "It's mostly a motion of other atoms, with under a tenth of its kinetic energy on H#1.", "shares_of_its_kinetic_energy": {"B#2": 0.71}, "by_method_with_64_sites_and_one_k_point_cm⁻¹": {"r²SCAN": 734, "HSE06": 745, "PBEsol": 719, "RPBE": 726}, "methods'_range_as_%_of_their_mean": 3.6}, {"r²SCAN_wavenumber_cm⁻¹": 381, "degeneracy": 1, "lies": "in the gap between the host's phonon bands, from 324 to 615 cm⁻¹", "motion": "It's mostly a motion of other atoms, with under a tenth of its kinetic energy on H#1.", "shares_of_its_kinetic_energy": {"B#2": 0.83, "H#1": 0.05}, "moves_for_a_longest_of_1": {"H#1": "-0.47 -0.47 0.47", "B#2": "-0.58 -0.58 0.58"}, "changes_of_bonds_with_those_moves": {"H#1–B#2": 0.18}, "isotopes_in_r²SCAN": [{"change": "D in place of H at H#1", "wavenumber_cm⁻¹": 372, "shift_cm⁻¹": -9.4, "ratio_of_H's_to_D's": 1.025}, {"change": "¹⁰B in place of ¹¹B at B#2", "wavenumber_cm⁻¹": 397, "shift_cm⁻¹": 15.4}]}], "light_atoms_in_r²SCAN": [{"atom": "H#1", "neighbours_Å": {"B#2": 1.201}, "principal_axes": [{"axis": "-0.58 -0.58 0.58", "force_constant_eV/Å²": 20.4, "own_wavenumber_cm⁻¹": 2346, "quartiles_cm⁻¹": [2420, 2420, 2420]}, {"axis": "-0.61 0.78 0.17", "force_constant_eV/Å²": 5.21, "own_wavenumber_cm⁻¹": 1185, "quartiles_cm⁻¹": [1190, 1190, 1190]}, {"axis": "0.55 0.25 0.80", "force_constant_eV/Å²": 5.2, "own_wavenumber_cm⁻¹": 1185, "quartiles_cm⁻¹": [1190, 1190, 1190]}], "harmonic_zero_point_energy_saved_by_D_meV": 84}], "bonds_by_method_with_64_sites_and_one_k_point_Å": {"H#1–B#2": {"r²SCAN": 1.202, "HSE06": 1.204, "PBEsol": 1.238, "RPBE": 1.224}}, "host_crystal": {"primitive_cell_Å": ["2.3922 -2.3922 0.0000", "-2.3922 0.0000 -2.3922", "2.3922 2.3922 0.0000"], "supercell_matrices": {"64 sites": [[-2, 0, 2], [-2, 0, -2], [-2, -4, -2]]}}, "run_times": ["r²SCAN relaxation, force constants and local modes, in VASP, in the small cell, on a 2×2×2 k-mesh (65 atoms): 2,800 s on 16 vCPUs (AMD EPYC).", "r²SCAN relaxation and displacements, in VASP, in the small cell (65 atoms): 264 s on 16 vCPUs (Intel Xeon).", "HSE06 relaxation and displacements, in VASP, in the small cell (65 atoms): 510 s on 32 vCPUs (AMD EPYC).", "PBEsol relaxation and displacements, in VASP, in the small cell (65 atoms): 117 s on 16 vCPUs (AMD EPYC).", "RPBE relaxation and displacements, in VASP, in the small cell (65 atoms): 99 s on 16 vCPUs (AMD EPYC).", "r²SCAN single point at another spin, in VASP, in the small cell (65 atoms): 47 s on 16 vCPUs (AMD EPYC)."]}